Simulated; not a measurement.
{"subject": "Diffusion of H as an interstitial along the coincidence interface of Si-terminated CoSi2(111) with β-Si3N4(0001)", "series": ["Interstitials diffusing along the coincidence interface of Si-terminated CoSi2(111) with β-Si3N4(0001), in which the moving element changes", "Diffusion of H as an interstitial along interfaces of CoSi2 (fluorite), in which the liner or cap changes"], "method": "Plane-wave PAW r²SCAN, at a cutoff of 510 eV, with no spin–orbit coupling, zero-point energy, tunnelling or entropy. The periodic cell has 116 sites and one defect, 7.5 Å from its images. Its size is fixed, as are the atoms at its second interface, 15.3 Å away through the CoSi2 and 12.0 Å on the other side. The perfect crystal's cell has 96 sites, and meshes that are about as dense. A learned potential proposed the defect's forms and the hops between them, some of several atoms at once, from 4.5 Å into the CoSi2, where heights are negative, to 1.0 Å beyond the interface. The guest wasn't tried on the sites of the Si3N4 or inside that, where it may lie lower. An optimiser of ours then relaxed on r²SCAN's forces the forms that might be lowest, and the forms and saddles of the lowest routes, aiming at 0.03 eV/Å, on 6 k-points and with a Gaussian smearing of 0.25 eV. Those runs had no spin. Hops in which atoms pass from site to site in a ring round the cell, or that take an antisite about half its width from the rest of the defect, were left out. Each relaxed hop was traced from end to end, in steps that move no atom by more than about 0.7 Å, so a short one may have no points but its ends and its top. No frequencies were calculated. Each energy is a single point on 42 k-points, with a search for lower electronic states, extrapolated from a smearing of 0.15 eV. There the program solves a few k-points and interpolates to the rest, and the search's trials take a coarser mesh. The other methods are such single points on r²SCAN's deciding structures, on 42 k-points, scaled to their own volume of CoSi2: PBEsol (480 eV, lengths × 0.9993) and RPBE (480 eV, lengths × 1.0144). Lengths, charges and moments are r²SCAN's. A route is a chain of hops that carries H on without end, at least partly along the named direction, and its migration barrier is its highest point over that defect's lowest form. Each migration barrier counts from the lowest state in its own cell, so where the interface binds the mover it can have a higher one than the crystal and still carry more.", "known_errors": "In random cases without a gap, a second search, twice as hard and on another potential, changed the easiest direction's value by 0.03 eV on average (2% of the mean value), and by over 0.1 eV in 4 of 32, and the other direction's by 0.02 eV on average (1% of the mean value), and by over 0.1 eV in 3 of 32. In tests, mostly of metals' grain boundaries, a new search in a cell of about twice the area changed the easiest direction's value by 0.15 eV on average (8% of the mean value), and by over 0.1 eV in 7 of 12, and the other direction's by 0.13 eV on average (6% of the mean value), and by over 0.1 eV in 3 of 11. One ordered boundary or interface at 0 K isn't a real one, which is more disordered and has many routes. ", "lab_check": "This sort missed its lab check, of activation energies along wires' interfaces. Differences between liners or caps were off by 0.39 eV, or 128% of their measured size. Real liners and caps are often amorphous, and ours are crystals.", "clean_interface": {"method": "r²SCAN", "surface_cells_of_wire_and_partner": [4, 1], "angle_between_their_shortest_lattice_vectors_deg": 0.0, "wire_strain_percent": 0, "partner_principal_strains_percent": [-1.2, -1.2], "wire_thickness_A": 15.3, "partner_thickness_A": 11.9, "wire_atoms_in_a_full_layer": 12, "wire_atoms_added_at_the_interface": 0, "wires_outer_layers": [{"atoms": 12, "spacing_from_the_partners_first_layer_A": 2.38}], "pairs_across_the_interface": {"Co-N": {"shortest_A": 2.93}, "Co-Si": {"shortest_A": 2.3, "within_2.84_A": {"pairs_per_nm2": 6.1, "mean_A": 2.3}}, "Si-N": {"shortest_A": 1.77, "within_2.18_A": {"pairs_per_nm2": 8.2, "mean_A": 1.8}}, "Si-Si": {"shortest_A": 2.6, "within_2.66_A": {"pairs_per_nm2": 6.1, "mean_A": 2.6}}}, "a_layer_of_the_wire": "It has 3 planes, over which its values are means. The outermost plane is 1.64 Å from the partner's first layer.", "work_of_parting_one_layer_within_the_wire_J_m2": 3.13, "found_by": "learned potentials' searches over translations and the number of the wire's formula units, with the lowest forms relaxed in r²SCAN. The orientation and termination were chosen, and the interface was kept sharp."}, "doubts": ["Some of these results are doubtful; see the notes after them."], "in_the_perfect_crystal": [{"defect": "H as an interstitial", "searched": {"PET-MAD": {"starts": 19, "forms": 1, "paths": 6}, "r²SCAN": {"forms": 1, "paths": 1, "further_tops_looked_at": 1}}, "forms": [{"form": "A", "H": {"neighbours_A": {"Co": [1.45], "Si": [1.99, 1.99, 2.0, 2.0]}, "next_atom_beyond_those_A": 2.88, "Voronoi_volume_A3": 8.7, "Bader_charge_e": -0.3}, "over_the_lowest_form_eV": {"r²SCAN": 0.0}}], "main_hops": [{"hop": 1, "between_forms": ["A", "A"], "atoms_that_move_A": [["H", 2.69]], "H_at_the_top": {"neighbours_A": {"Si": [1.63, 1.63], "Co": [1.69, 1.83]}, "next_atom_beyond_those_A": 2.85, "Voronoi_volume_A3": 9.1, "Bader_charge_e": -0.67}, "top_over_its_two_ends_eV": {"r²SCAN": [0.2, 0.2]}, "top_over_the_lowest_form_eV": {"r²SCAN": 0.2}}], "lowest_route_in_any_direction": {"hops_in_a_repeat": 2, "repeat_A": 3.76, "highest_hop": 1, "migration_barrier_eV": {"r²SCAN": 0.2, "PBEsol": 0.3, "RPBE": 0.21}}}], "at_the_interface": [{"defect": "H as an interstitial", "searched": {"PET-MAD": {"starts": 89, "forms": 21, "paths": 203}, "r²SCAN": {"forms": 3, "paths": 3, "further_tops_looked_at": 11}}, "forms": [{"form": "A", "H": {"height_A": -0.1, "neighbours_A": {"Co": [1.48]}, "next_atom_beyond_those_A": 2.24, "Voronoi_volume_A3": 11.2, "Bader_charge_e": -0.2}, "over_the_lowest_form_eV": {"r²SCAN": 0.0}}, {"form": "B", "H": {"height_A": -0.19, "neighbours_A": {"Co": [1.55], "Si": [1.6, 1.85]}, "next_atom_beyond_those_A": 2.5, "Voronoi_volume_A3": 9.6, "Bader_charge_e": -0.71}, "over_the_lowest_form_eV": {"r²SCAN": 1.18}}, {"form": "C", "H": {"height_A": -0.25, "neighbours_A": {"Co": [1.48]}, "next_atom_beyond_those_A": 1.85, "Voronoi_volume_A3": 10.5, "Bader_charge_e": -0.36}, "over_the_lowest_form_eV": {"r²SCAN": 1.22}}], "main_hops": [{"hop": 1, "between_forms": ["C", "B"], "atoms_that_move_A": [["H", 1.42]], "H_at_the_top": {"height_A": -0.11, "neighbours_A": {"Co": [1.52], "Si": [1.61, 1.76]}, "next_atom_beyond_those_A": 2.29, "Voronoi_volume_A3": 10.5, "Bader_charge_e": -0.76}, "top_over_its_two_ends_eV": {"r²SCAN": [0.03, 0.07]}, "top_over_the_lowest_form_eV": {"r²SCAN": 1.25}}, {"hop": 2, "between_forms": ["C", "C"], "atoms_that_move_A": [["H", 2.05]], "H_at_the_top": {"height_A": -1.21, "neighbours_A": {"Si": [1.7, 1.7], "Co": [1.74, 1.89]}, "next_atom_beyond_those_A": 2.61, "Voronoi_volume_A3": 10.1, "Bader_charge_e": -0.59}, "top_over_its_two_ends_eV": {"r²SCAN": [0.23, 0.23]}, "top_over_the_lowest_form_eV": {"r²SCAN": 1.44}}, {"hop": 3, "between_forms": ["A", "B"], "atoms_that_move_A": [["H", 2.57]], "H_at_the_top": {"height_A": -0.81, "neighbours_A": {"Co": [1.57], "Si": [1.73]}, "next_atom_beyond_those_A": 1.95, "Voronoi_volume_A3": 9.1, "Bader_charge_e": -0.37}, "top_over_its_two_ends_eV": {"r²SCAN": [1.46, 0.28]}, "top_over_the_lowest_form_eV": {"r²SCAN": 1.46}}], "lowest_route_along_[-101]": {"hops_in_a_repeat": 5, "repeat_A": {"[-101]": 7.52, "[1-21]": 0.0}, "highest_hop": 3, "migration_barrier_eV": {"r²SCAN": 1.46, "PBEsol": 1.36, "RPBE": 1.25}}, "lowest_route_along_[1-21]": {"hops_in_a_repeat": 5, "repeat_A": {"[-101]": 3.76, "[1-21]": 6.51}, "highest_hop": 3, "migration_barrier_eV": {"r²SCAN": 1.46, "PBEsol": 1.36, "RPBE": 1.25}}}], "result": {"in the perfect crystal": {"migration_barrier_eV": {"r²SCAN": 0.2, "PBEsol": 0.3, "RPBE": 0.21}}, "along [-101]": {"migration_barrier_eV": {"r²SCAN": 1.46, "PBEsol": 1.36, "RPBE": 1.25}}, "along [1-21]": {"migration_barrier_eV": {"r²SCAN": 1.46, "PBEsol": 1.36, "RPBE": 1.25}}, "segregation_energy_eV_negative_if_bound": {"r²SCAN": -1.55, "PBEsol": -1.41, "RPBE": -1.31}, "easiest_top_over_the_lowest_state_in_the_perfect_crystal_eV": {"r²SCAN": -0.1, "PBEsol": -0.04, "RPBE": -0.07}, "easiest_direction_less_the_perfect_crystal_eV": {"r²SCAN": 1.25, "PBEsol": 1.06, "RPBE": 1.03}, "agreement": "The methods agree on the sign. In r²SCAN, PBEsol and RPBE the migration barrier is higher along the interface. They span 0.22 eV, or 18% of the largest.", "with_the_segregation_energy_counted": {"about": "That difference plus the segregation energy is the change in the activation energy of the flux that this defect carries, while it's dilute and in equilibrium with the perfect crystal. A strongly bound one soon fills its sites, and then gains less. Another defect may carry more.", "easiest_direction_less_the_perfect_crystal_eV": {"r²SCAN": -0.3, "PBEsol": -0.35, "RPBE": -0.28}, "agreement": "The methods agree on the sign. In r²SCAN, PBEsol and RPBE that flux has a lower activation energy along the interface. They span 0.07 eV, or 20% of the largest."}, "log10_rates": {"about": "The common logarithm of (kT/h) exp(−E/kT), per second, with that migration barrier as E. The prefactor is assumed, and entropies and correlation are left out, so it may be off by a few powers of ten. It's for a defect that is already there.", "at_100_C": {"easiest direction": {"r²SCAN": -6.8, "PBEsol": -5.5, "RPBE": -4.0, "spread": 2.8}, "perfect crystal": {"r²SCAN": 10.2, "PBEsol": 8.8, "RPBE": 10.1, "spread": 1.4}}, "at_400_C": {"easiest direction": {"r²SCAN": 2.2, "PBEsol": 3.0, "RPBE": 3.8, "spread": 1.6}, "perfect crystal": {"r²SCAN": 11.6, "PBEsol": 10.9, "RPBE": 11.6, "spread": 0.7}}}}, "structures": {"of": "H as an interstitial, at the interface, relaxed in r²SCAN", "cell_A": [[7.5171, 0.0, 0.0], [-3.7586, 6.51, 0.0], [3.7586, -2.17, 27.2728]], "interface_at_z_A": 13.64, "symbols": "Si Si Si Si Co Co Co Co Si Si Si Si Si Si Si N N N N Si Si Si N N N N Si Si Si Si Co Co Co Co Si Si Si Si Si Si Si Si Co Co Co Co Si Si Si Si Si Si Si Si Co Co Co Co Si Si Si Si Si Si Si Si Co Co Co Co Si Si Si Si Si Si Si N N N N Si Si Si N N N N Si Si Si N N N N Si Si Si N N N N Si Si Si N N N N Si Si Si N N N N H", "lowest_form_A": [[5.54, -0.91, 26.28], [3.76, 2.17, 26.64], [9.3, -1.26, 26.28], [7.71, 2.17, 26.28], [-0.0, 4.34, 27.21], [9.51, 0.84, 27.04], [7.25, -2.15, 27.04], [5.78, 1.31, 27.04], [0.17, 2.18, 0.62], [-1.96, 5.28, 0.62], [3.76, 2.17, 0.52], [1.78, 5.57, 0.62], [7.67, 2.65, 23.22], [5.14, -1.19, 23.22], [9.73, -1.46, 23.22], [-0.0, 4.34, 23.22], [6.12, 1.93, 23.26], [2.78, 4.34, 23.26], [2.37, 0.25, 23.26], [3.59, 3.98, 24.78], [2.27, 1.12, 24.78], [5.4, 1.41, 24.78], [3.76, 2.17, 24.77], [8.94, -1.88, 24.66], [8.43, 2.18, 24.66], [5.17, -0.29, 24.66], [3.7, 0.02, 2.1], [1.92, 3.29, 2.1], [7.51, -0.0, 2.2], [5.64, 3.2, 2.1], [-1.9, 5.38, 2.87], [0.05, 2.18, 2.87], [1.84, 5.46, 2.87], [3.76, 2.17, 2.87], [1.89, 1.06, 3.66], [-0.0, 4.34, 3.64], [5.65, 1.11, 3.66], [3.73, 4.34, 3.66], [1.87, 5.43, 5.18], [3.75, 2.17, 5.19], [-1.89, 5.42, 5.18], [0.0, 2.16, 5.18], [-0.01, 4.34, 5.93], [1.87, 1.08, 5.95], [3.75, 4.34, 5.95], [5.63, 1.08, 5.95], [3.75, -0.01, 6.72], [1.87, 3.26, 6.72], [7.51, -0.0, 6.73], [5.64, 3.25, 6.72], [3.78, 4.33, 8.25], [5.6, 1.05, 8.24], [-0.01, 4.33, 8.24], [1.86, 1.11, 8.24], [1.88, 3.3, 9.02], [3.7, -0.02, 9.02], [5.66, 3.21, 9.02], [7.51, -0.0, 9.03], [1.86, 5.47, 9.8], [3.75, 2.16, 9.75], [-1.93, 5.39, 9.8], [0.04, 2.15, 9.8], [5.7, 3.11, 11.27], [7.51, -0.0, 11.39], [1.96, 3.38, 11.27], [3.59, 0.0, 11.27], [3.75, 2.16, 12.06], [5.51, -0.85, 12.14], [0.26, 2.15, 12.14], [5.48, 5.2, 12.14], [3.56, 4.31, 12.91], [5.7, 1.26, 12.92], [-0.01, 4.34, 12.54], [1.98, 0.93, 12.92], [0.17, 2.53, 14.41], [5.23, -1.11, 14.41], [5.85, 5.09, 14.41], [-0.01, 4.34, 14.4], [6.11, 1.86, 14.53], [2.83, 4.37, 14.53], [2.31, 0.27, 14.53], [3.59, 3.87, 15.97], [2.36, 1.18, 15.97], [5.3, 1.46, 15.97], [3.75, 2.17, 15.95], [5.15, 4.56, 15.93], [0.98, 2.18, 15.93], [5.12, -0.24, 15.93], [0.18, 2.64, 17.39], [5.13, -1.16, 17.39], [5.94, 5.02, 17.39], [-0.01, 4.34, 17.38], [6.14, 1.92, 17.41], [2.77, 4.36, 17.41], [2.35, 0.22, 17.41], [3.55, 3.87, 18.87], [2.38, 1.14, 18.87], [5.33, 1.49, 18.87], [3.75, 2.17, 18.87], [5.12, 4.57, 18.85], [0.99, 2.15, 18.85], [5.15, -0.22, 18.85], [7.71, 2.64, 20.31], [5.13, -1.14, 20.31], [9.7, -1.49, 20.31], [-0.0, 4.34, 20.31], [6.14, 1.94, 20.33], [2.76, 4.36, 20.34], [2.36, 0.22, 20.33], [3.57, 3.87, 21.8], [2.38, 1.16, 21.8], [5.32, 1.48, 21.8], [3.75, 2.17, 21.81], [5.13, 4.58, 21.78], [0.98, 2.15, 21.78], [5.16, -0.23, 21.78], [3.75, 2.17, 13.54]], "top_of_the_easiest_route_A": [[5.54, -0.91, 26.28], [3.76, 2.17, 26.64], [9.3, -1.26, 26.28], [7.71, 2.17, 26.28], [-0.0, 4.34, 27.21], [9.51, 0.84, 27.04], [7.25, -2.15, 27.04], [5.78, 1.31, 27.04], [0.17, 2.18, 0.62], [-1.96, 5.28, 0.62], [3.76, 2.17, 0.52], [1.78, 5.57, 0.62], [7.67, 2.65, 23.22], [5.14, -1.19, 23.22], [9.73, -1.46, 23.22], [-0.0, 4.34, 23.22], [6.12, 1.93, 23.26], [2.78, 4.34, 23.26], [2.37, 0.25, 23.26], [3.59, 3.98, 24.78], [2.27, 1.12, 24.78], [5.4, 1.41, 24.78], [3.76, 2.17, 24.77], [8.94, -1.88, 24.66], [8.43, 2.18, 24.66], [5.17, -0.29, 24.66], [3.71, 0.02, 2.11], [1.92, 3.3, 2.1], [7.52, 0.01, 2.2], [5.65, 3.21, 2.11], [-1.9, 5.39, 2.87], [0.05, 2.19, 2.87], [1.85, 5.47, 2.87], [3.76, 2.18, 2.87], [1.9, 1.07, 3.65], [0.0, 4.35, 3.64], [5.66, 1.12, 3.66], [3.74, 4.35, 3.66], [1.88, 5.44, 5.18], [3.77, 2.18, 5.18], [-1.88, 5.43, 5.17], [0.01, 2.18, 5.18], [0.0, 4.35, 5.94], [1.88, 1.1, 5.94], [3.77, 4.35, 5.95], [5.64, 1.1, 5.95], [3.76, 0.01, 6.7], [1.88, 3.27, 6.69], [7.53, 0.02, 6.73], [5.65, 3.26, 6.72], [3.81, 4.36, 8.24], [5.63, 1.07, 8.23], [-0.0, 4.35, 8.23], [1.87, 1.14, 8.23], [1.9, 3.34, 8.98], [3.71, 0.0, 9.01], [5.69, 3.22, 9.04], [7.54, 0.03, 9.04], [1.88, 5.52, 9.76], [3.75, 2.19, 9.7], [-1.91, 5.39, 9.8], [0.09, 2.17, 9.82], [5.72, 3.09, 11.29], [7.54, 0.01, 11.39], [1.98, 3.49, 11.2], [3.63, 0.01, 11.26], [3.72, 2.18, 11.97], [5.54, -0.84, 12.13], [0.4, 2.15, 12.22], [5.5, 5.16, 12.14], [3.57, 4.33, 12.9], [5.73, 1.26, 12.9], [0.02, 4.35, 12.54], [2.03, 0.72, 12.92], [0.13, 2.54, 14.44], [5.25, -1.13, 14.41], [5.87, 5.07, 14.43], [0.0, 4.34, 14.42], [6.07, 1.9, 14.53], [2.84, 4.33, 14.52], [2.34, 0.25, 14.56], [3.59, 3.85, 15.97], [2.36, 1.17, 15.98], [5.29, 1.45, 15.97], [3.74, 2.16, 15.97], [5.15, 4.55, 15.94], [0.96, 2.16, 15.93], [5.15, -0.25, 15.92], [0.18, 2.63, 17.4], [5.13, -1.16, 17.39], [5.94, 5.02, 17.4], [-0.01, 4.33, 17.38], [6.13, 1.92, 17.41], [2.77, 4.35, 17.41], [2.34, 0.22, 17.42], [3.55, 3.86, 18.88], [2.38, 1.14, 18.88], [5.32, 1.49, 18.88], [3.75, 2.16, 18.88], [5.12, 4.57, 18.86], [0.98, 2.15, 18.86], [5.15, -0.22, 18.85], [7.71, 2.64, 20.32], [5.13, -1.15, 20.31], [9.7, -1.5, 20.32], [-0.01, 4.34, 20.31], [6.14, 1.93, 20.34], [2.76, 4.35, 20.34], [2.36, 0.22, 20.34], [3.57, 3.87, 21.8], [2.37, 1.16, 21.8], [5.32, 1.48, 21.8], [3.75, 2.17, 21.81], [5.13, 4.58, 21.78], [0.98, 2.15, 21.78], [5.16, -0.23, 21.78], [1.81, 2.44, 12.83]]}, "notes_on_the_results": {"doubts": ["This cell is only 7.5 Å wide, so its energies depend on the coverage. "]}, "run_times": ["search for forms and paths on the learned potential PET-MAD (117 atoms): 2,416 s on 16 vCPUs (AMD EPYC).", "r²SCAN relaxations of forms, paths and saddles in the DFT code, 12 runs (97 to 117 atoms): 163 to 1,815 s each on 8 vCPUs (AMD EPYC, Intel Xeon).", "search for forms and paths on the learned potential PET-MAD, 8 runs (97 to 117 atoms): 3 to 421 s each on 8 vCPUs (AMD EPYC).", "r²SCAN single point, with a search for lower electronic states, in the DFT code, 10 runs (96 to 117 atoms): 340 to 2,122 s each on 8 vCPUs (AMD EPYC, Intel Xeon).", "PBEsol stresses of the perfect crystal, for its lattice, in the DFT code (3 atoms): 6 s on 16 vCPUs (AMD EPYC).", "PBEsol single point, with a search for lower electronic states, in the DFT code, 7 runs (96 to 117 atoms): 219 to 516 s each on 8 vCPUs (AMD EPYC, Intel Xeon).", "RPBE stresses of the perfect crystal, for its lattice, in the DFT code (3 atoms): 6 s on 16 vCPUs (AMD EPYC).", "RPBE single point, with a search for lower electronic states, in the DFT code, 7 runs (96 to 117 atoms): 174 to 1,377 s each on 8 vCPUs (AMD EPYC, Intel Xeon)."]}